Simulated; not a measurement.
{"property": "local vibrational modes of a defect", "host": "bixbyite Y₂O₃", "formula": "Y2O3", "defect": "N on a site of O paired with a vacancy of Y", "symbol": "N_O–v_Y", "charge": "+2", "space_group_of_the_host": "Ia-3", "series": ["Local modes of N on a site of O paired with another defect, in bixbyite Y₂O₃", "Local modes of N_O–v_Y in bixbyite Y₂O₃, by charge", "Local modes of N_O–v_Y(+2) across hosts"], "method": "Every value is calculated by DFT, and not measured, in the plane-wave PAW program VASP 6.6.1, and is in the meta-GGA r²SCAN unless it's under another method's name. The cell has 80 sites, on the lattice of r²SCAN in our DFT code, with one mean-value k-point, a cutoff of 500 eV and the PAW files N_GW_new, O_GW_new and Y_sv. Its charge has a uniform background, and its forces no correction for that. Each run began with a rough one in PBEsol, from neutral atoms, whose mismatch in charge can set off a BRMIX warning there. The form and spin that it starts from were the lowest at this charge in HSE06, in a search of many sites, shapes and spins in our DFT code, on an earlier build, in which this charge is stable for some Fermi levels. That leaves out states whose carrier spreads into the host's bands. Such a search misses a lower form in about 4% of cases. r²SCAN relaxed that start, and moved the light atom (N#1) by ±0.02 Å along three axes. The other force constants began as the perfect supercell's in r²SCAN, with guessed springs for new bonds. Those that a local mode needs were then calculated, by further moves along it, until at least 95% of it lay along calculated moves. That analysis is by our own code. To compare methods, the screened hybrid HSE06 and the GGAs PBEsol and RPBE were each set to relax the defect in that cell, and to move it there along the highest of those modes, up to three (only the highest of a degenerate set), allowing for a small change in their shape. All keep that one lattice. Each method's own would change its values. There is no dispersion term, spin–orbit coupling, temperature or zero-point expansion of the lattice.", "lab_check": "For modes of heavier atoms, r²SCAN passed a check against 45 measured lines in semiconductors, with none in an oxide. It found no mode for one. Its harmonic values of the rest were 2.0% off on average and 9% at worst, and its changes between defects in one host were 8% off, with the right sign in 269 of the 270 that were over 3%. HSE06 was about 2% off, and PBEsol and RPBE 3 to 4% too low. Over both H and heavier atoms, 45 isotope shifts were 4.6% off. Most of the measured lines were read in abstracts, reviews and tables, and no mode in a gap of the host's bands was among them.", "known_error": "In 95 defects in oxides, nitrides and other crystals with wide gaps, a cell of about twice this size changed local modes by 0.5% on average and 2.6% at most, but for one that relaxed otherwise. A 2×2×2 k-mesh changed those of about 120 defects by 0.2% on average and 3% at most. Harder PAW files at 950 eV changed 115 defects' modes by 0.5% on average and 7% at most. Moving every atom changed three defects' by at most 0.2%. A mode near a band's edge can count as local in one cell and not in another, and one can be missed if it's weakly localised, above all in a gap, or if it lies mostly on a displaced neighbour. Under 1,000 cm⁻¹ HSE06's values, which come from its forces, are now and then rough. ", "definitions": "A local mode here lies outside the perfect crystal's phonon bands (over 1% above their top, or in a gap and 2.5% clear of them), and has at least 30% of its kinetic energy on the light atoms and their neighbours. The defect's other atoms may have modes of their own, which are given apart, and only where they were calculated and lie over 2% above the bands. The point group is that of the atoms within about 3 Å of the defect, to 0.05 Å. Modes that it makes degenerate are given as one, at their mean, since the cell's shape and its k-points can split them, and can lower the point group too. Wavenumbers are harmonic unless they're called anharmonic, and are for each element's commonest isotope. Whether a mode shows in infrared absorption or Raman scattering isn't calculated. A light atom's force constants and own wavenumbers are with every other atom held, along its three principal axes, and aren't lines of a spectrum. Its quartiles are those of the wavenumbers among which its kinetic energy along that axis is shared once all atoms move. Inside the host's bands these are rough, since they rest mostly on the perfect crystal's force constants, and are no sharp lines. A small v is a vacancy.", "structure_in_r²SCAN": {"shape": "One N lies between the sites, with 2 O at 1.26 to 1.27 Å and 2 Y at 3.07 to 3.10 Å. A 6-fold site of Y is empty, 1.36 Å from the N. A 4-fold site of O is empty, 2.58 Å from the N. The two empty sites are 2.27 Å apart.", "point_group": "C1", "atoms_Å": {"N#1": "0.000 0.000 0.000", "O#2": "-0.245 -1.182 0.355", "O#3": "1.142 0.431 0.334", "Y#4": "0.369 2.419 1.860", "Y#5": "-2.379 -0.632 1.883"}, "largest_force_left_eV/Å": 0.009}, "electrons_in_r²SCAN": {"net_spin_μB": 0, "least_gap_within_one_spin_at_the_k_point_eV": 1.72, "energies_of_other_net_spins_above_it_unrelaxed_eV": {"2 μB": 2.13}}, "top_of_the_host's_phonon_bands_in_r²SCAN": "619 cm⁻¹, from the force constants of a perfect cell of 160 sites. Those lack the long-range field of the longest longitudinal optical waves, which may lie higher, or in a gap. Without that field a gap among the optical bands can also close, and a mode in it then isn't listed.", "local_modes": [{"r²SCAN_wavenumber_cm⁻¹": 1320, "degeneracy": 1, "lies": "113% above the host's phonon bands", "shares_of_its_kinetic_energy": {"N#1": 0.52, "O#2": 0.32, "O#3": 0.17}, "moves_for_a_longest_of_1": {"N#1": "-0.52 0.71 -0.48", "O#2": "-0.02 -0.69 0.24", "O#3": "0.50 0.07 0.18"}, "changes_of_bonds_with_those_moves": {"N#1–O#2": 1.42, "N#1–O#3": 0.88, "N#1–Y#4": -0.2}, "direction_of_N#1's_move": "10° from a ⟨111⟩ direction", "isotopes_in_r²SCAN": [{"change": "¹⁵N in place of ¹⁴N at N#1", "wavenumber_cm⁻¹": 1298, "shift_cm⁻¹": -22.6}], "by_method_cm⁻¹": {"r²SCAN": 1320, "HSE06": 1413, "PBEsol": 1293, "RPBE": 1267}, "methods'_range_as_%_of_their_mean": 11.1}, {"r²SCAN_wavenumber_cm⁻¹": 1226, "degeneracy": 1, "lies": "98% above the host's phonon bands", "motion": "N#1 moves to and fro between O#2 and O#3, lengthening one distance as it shortens the other: an asymmetric stretch.", "shares_of_its_kinetic_energy": {"N#1": 0.63, "O#3": 0.25, "O#2": 0.11}, "moves_for_a_longest_of_1": {"N#1": "-0.75 -0.65 -0.07", "O#2": "0.08 0.37 -0.08", "O#3": "0.55 0.16 0.15"}, "changes_of_bonds_with_those_moves": {"N#1–O#2": -1.13, "N#1–O#3": 1.51, "N#1–Y#4": 0.66, "N#1–Y#5": -0.68}, "direction_of_N#1's_move": "6° from a ⟨110⟩ direction", "isotopes_in_r²SCAN": [{"change": "¹⁵N in place of ¹⁴N at N#1", "wavenumber_cm⁻¹": 1200, "shift_cm⁻¹": -26.0}, {"change": "¹⁸O in place of ¹⁶O at O#3", "wavenumber_cm⁻¹": 1207, "shift_cm⁻¹": -18.9}], "by_method_cm⁻¹": {"r²SCAN": 1226, "HSE06": 1338, "PBEsol": 1225, "RPBE": 1175}, "methods'_range_as_%_of_their_mean": 13.1}, {"r²SCAN_wavenumber_cm⁻¹": 807, "degeneracy": 1, "lies": "30% above the host's phonon bands", "shares_of_its_kinetic_energy": {"O#3": 0.42, "O#2": 0.41, "N#1": 0.18}, "moves_for_a_longest_of_1": {"N#1": "0.46 -0.42 0.31", "O#2": "-0.82 -0.53 -0.12", "O#3": "0.40 0.90 -0.14"}, "changes_of_bonds_with_those_moves": {"N#1–O#2": 0.24, "N#1–O#3": 0.28}, "isotopes_in_r²SCAN": [{"change": "¹⁵N in place of ¹⁴N at N#1", "wavenumber_cm⁻¹": 802, "shift_cm⁻¹": -5.0}], "by_method_cm⁻¹": {"r²SCAN": 807, "HSE06": 831, "PBEsol": 781, "RPBE": 778}, "methods'_range_as_%_of_their_mean": 6.6}], "light_atoms_in_r²SCAN": [{"atom": "N#1", "neighbours_Å": {"O#2": 1.258, "O#3": 1.266, "Y#4": 3.074, "Y#5": 3.099}, "principal_axes": [{"axis": "-0.37 0.82 -0.45", "force_constant_eV/Å²": 52.7, "own_wavenumber_cm⁻¹": 1011, "quartiles_cm⁻¹": [180, 1230, 1320]}, {"axis": "0.86 0.48 0.18", "force_constant_eV/Å²": 49.6, "own_wavenumber_cm⁻¹": 981, "quartiles_cm⁻¹": [160, 1230, 1230]}, {"axis": "0.36 -0.32 -0.88", "force_constant_eV/Å²": 2.02, "own_wavenumber_cm⁻¹": 198, "quartiles_cm⁻¹": [150, 170, 200]}]}], "bonds_by_method_Å": {"mean from N#1 to O#2 and O#3": {"r²SCAN": 1.262, "HSE06": 1.248, "PBEsol": 1.266, "RPBE": 1.276}}, "host_crystal": {"primitive_cell_Å": ["5.3045 5.3045 5.3045", "5.3045 -5.3045 -5.3045", "-5.3045 5.3045 -5.3045"], "supercell_matrices": {"80 sites": [[1, 0, 1], [0, 1, 1], [-1, -1, 0]]}}, "run_times": ["r²SCAN relaxation, force constants and local modes, in VASP, in the small cell (79 atoms): 3,233 s on 16 vCPUs (AMD EPYC).", "HSE06 relaxation and displacements, in VASP, in the small cell (79 atoms): 6,475 s on 32 vCPUs (AMD EPYC).", "PBEsol relaxation and displacements, in VASP, in the small cell (79 atoms): 1,345 s on 16 vCPUs (AMD EPYC).", "RPBE relaxation and displacements, in VASP, in the small cell (79 atoms): 920 s on 16 vCPUs (AMD EPYC).", "r²SCAN single point at another spin, in VASP, in the small cell (79 atoms): 314 s on 16 vCPUs (AMD EPYC)."]}